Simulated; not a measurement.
{"series": "Wet etching by HF₂⁻, with 3 further water molecules: Si–NHSiH₃, with NH₂ or SiH₃ on the centre", "what_changes": "the number of SiH₃ groups on the centre", "about": "These values are gathered from the members' own records, and the series may have further members that aren't given here. A pair of members is compared in the methods that have both. The methods disagree on it if two put it in opposite orders, each by more than any stated margin, and it's otherwise too close to tell if one is within that margin. Signs are counted likewise. A percentage is null where the mean size is within the margin. Agreement between methods doesn't show that they're right.", "quantities": [{"quantity": "the free-energy barrier at 25 °C, in kJ/mol, as the largest rise from the separate reactants, their complex or an intermediate", "methods_and_checks": ["Each cluster is a free molecule, whose name gives the bond that breaks after a dash, or as atoms 1 and 2 of its SMILES, and one step's rate isn't a film's etch rate. The functionals' values are def2-TZVPD single points by PySCF 2.15.1, in SMD water unless another continuum is named, on B3LYP-D4's structures, which a learned potential proposed, and with B3LYP-D4's vibrations. Any CCSD(T) is Psi4 1.11's DLPNO, with MP2's correction to the basis limit and ωB97M-V's solvation. The separate reactants are the cluster alone, and the etchant with its waters, each at 1 mol/L but for water, which is pure. Every method's barrier is along the path whose top is the lowest found by ωB97M-V, though it may start from a minimum beside that path, and every method's highest free energy is on that same path, which needn't be the lowest by the other methods. These calculations missed their check against measurements. ωB97M-V's barriers are 13 kJ/mol (17%) off on average for molecules in water, and order 49 of 53 clearly different pairs rightly, but its differences are about as far off as the measured ones are large. Against films' etch rates it's 27 kJ/mol (30%) off for Si, Ge and their compounds, and 44 (54%) too low for metals' oxides. It orders only 24 of 35 clear pairs of films rightly, and wrongly makes nitride faster than silica in dilute HF, and Ge slower than Si in H₂O₂."]}, {"quantity": "the path's highest free energy above the separate reactants at 25 °C, in kJ/mol", "methods_and_checks": ["Each cluster is a free molecule, whose name gives the bond that breaks after a dash, or as atoms 1 and 2 of its SMILES, and one step's rate isn't a film's etch rate. The functionals' values are def2-TZVPD single points by PySCF 2.15.1, in SMD water unless another continuum is named, on B3LYP-D4's structures, which a learned potential proposed, and with B3LYP-D4's vibrations. Any CCSD(T) is Psi4 1.11's DLPNO, with MP2's correction to the basis limit and ωB97M-V's solvation. The separate reactants are the cluster alone, and the etchant with its waters, each at 1 mol/L but for water, which is pure. Every method's barrier is along the path whose top is the lowest found by ωB97M-V, though it may start from a minimum beside that path, and every method's highest free energy is on that same path, which needn't be the lowest by the other methods. These calculations missed their check against measurements. ωB97M-V's barriers are 13 kJ/mol (17%) off on average for molecules in water, and order 49 of 53 clearly different pairs rightly, but its differences are about as far off as the measured ones are large. Against films' etch rates it's 27 kJ/mol (30%) off for Si, Ge and their compounds, and 44 (54%) too low for metals' oxides. It orders only 24 of 35 clear pairs of films rightly, and wrongly makes nitride faster than silica in dilute HF, and Ge slower than Si in H₂O₂."], "members": [{"member": "Si(NH₂)₃–NHSiH₃", "ωB97M-V": 50.3, "PBE0-D3(BJ)": 42.3, "r²SCAN-D4": 31.2, "LC-ωPBE-D3(BJ)": 47.6, "CCSD(T)": 58.0, "ωB97M-V in C-PCM": 62.1}, {"member": "Si(SiH₃)(NH₂)₂–NHSiH₃", "ωB97M-V": 43.6, "PBE0-D3(BJ)": 53.3, "r²SCAN-D4": 37.3, "LC-ωPBE-D3(BJ)": 58.9, "ωB97M-V in C-PCM": 57.0}, {"member": "Si(SiH₃)₂(NH₂)–NHSiH₃", "ωB97M-V": 37.7, "PBE0-D3(BJ)": 49.2, "r²SCAN-D4": 33.8, "LC-ωPBE-D3(BJ)": 50.3, "ωB97M-V in C-PCM": 49.2}, {"member": "Si(SiH₃)₃–NHSiH₃", "ωB97M-V": 54.5, "PBE0-D3(BJ)": 61.6, "r²SCAN-D4": 52.1, "LC-ωPBE-D3(BJ)": 57.8, "ωB97M-V in C-PCM": 57.4}], "agreement": {"margin": 4.0, "all methods": {"on_each_member's_sign": {"agree": 4, "disagree": 0}, "on_each_pair's_order": {"agree": 1, "disagree": 3, "too_close_to_tell": 2}}, "PBE0-D3(BJ) against ωB97M-V": {"on_each_member's_sign": {"agree": 4, "disagree": 0}, "on_each_pair's_order": {"agree": 4, "disagree": 2}, "mean_difference": 5.07, "mean_absolute_difference_as_percent_of_the_mean_size": 19.5, "mean_absolute_difference_in_changes_between_members_as_percent_of_their_mean_size": 107.0}, "r²SCAN-D4 against ωB97M-V": {"on_each_member's_sign": {"agree": 4, "disagree": 0}, "on_each_pair's_order": {"agree": 3, "disagree": 1, "too_close_to_tell": 2}, "mean_difference": -7.93, "mean_absolute_difference_as_percent_of_the_mean_size": 17.0, "mean_absolute_difference_in_changes_between_members_as_percent_of_their_mean_size": 91.9}, "LC-ωPBE-D3(BJ) against ωB97M-V": {"on_each_member's_sign": {"agree": 4, "disagree": 0}, "on_each_pair's_order": {"agree": 3, "disagree": 1, "too_close_to_tell": 2}, "mean_difference": 7.12, "mean_absolute_difference_as_percent_of_the_mean_size": 18.2, "mean_absolute_difference_in_changes_between_members_as_percent_of_their_mean_size": 110.9}, "ωB97M-V in C-PCM against ωB97M-V": {"on_each_member's_sign": {"agree": 4, "disagree": 0}, "on_each_pair's_order": {"agree": 4, "disagree": 1, "too_close_to_tell": 1}, "mean_difference": 9.9, "mean_absolute_difference_as_percent_of_the_mean_size": 21.3, "mean_absolute_difference_in_changes_between_members_as_percent_of_their_mean_size": 55.7}}}]}